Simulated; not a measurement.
{"formula": "SrS3O10", "space_group": "P2_1/c", "property": "Bader charges", "method": {"name": "r²SCAN, with Bader's analysis of the density", "program": "our DFT code", "known_error": "In our tests on over 100 crystals, our DFT code's and VASP's mean charges of an element differed by 0.01 e in the median, and by about 0.3 e at most, in perchlorates, where our DFT code's match a calculation with all the electrons."}, "notes": ["Sites are numbered by element in the order of the structure's list, and are given only where an element's atoms differ by 0.05 e or more.", "A Bader charge is not an oxidation state: in a salt it's usually smaller, and in an alloy it also counts how the atoms share the space.", "Our own script averages the atoms' charges, and gives any maximum of the density on a bond between two like atoms of a non-metal or metalloid to those atoms.", "The remaining notes are on the crystal's structure and ground state.", "The gap in r²SCAN is typically 20 to 30% too narrow, by our tests."], "structure": {"cell": {"a": 8.759, "b": 9.324, "c": 13.391, "beta": 128.82}, "sites": [["Sr", "4e", 0.2273, 0.2236, 0.0245], ["S", "4e", 0.0505, 0.0783, 0.2128], ["S", "4e", 0.2967, 0.62, 0.1339], ["S", "4e", 0.3438, 0.6638, 0.4954], ["O", "4e", 0.0094, 0.5709, 0.6776], ["O", "4e", 0.104, 0.6619, 0.0854], ["O", "4e", 0.1057, 0.1607, 0.149], ["O", "4e", 0.1555, 0.109, 0.3459], ["O", "4e", 0.1776, 0.646, 0.3478], ["O", "4e", 0.3179, 0.5637, 0.5647], ["O", "4e", 0.3251, 0.0302, 0.6272], ["O", "4e", 0.3101, 0.679, 0.0168], ["O", "4e", 0.4555, 0.6924, 0.2481], ["O", "4e", 0.4772, 0.1623, 0.9865]], "relaxed_in": "r²SCAN", "starting_structure": "a guess, made by putting other elements into another crystal's structure, and relaxing or resizing it with learned potentials"}, "values": {"mean_charges_e": {"Sr": 1.77, "S": 3.96, "O": -1.37}, "charges_of_unlike_sites_e": {"S1": 3.93, "S2": 3.95, "S3": 4.01, "O1": -1.39, "O2": -1.4, "O3": -1.41, "O4": -1.39, "O5": -1.25, "O6": -1.38, "O7": -1.39, "O8": -1.27, "O9": -1.4, "O10": -1.39}, "mean_basin_volumes_Å3": {"Sr": 16.9, "S": 3.9, "O": 16.9}}, "ground_state": {"method": "r²SCAN", "program": "our DFT code", "energy_above_hull_meV_per_atom": 0, "magnetic_order": "none"}, "notes_on_the_results": {"notes": ["The basins leave out 7% of the cell, where the density is under 0.001 electrons per bohr³."]}, "run_times": {"this_property": ["Our DFT code, r²SCAN single point with Bader charges (56 atoms, 54 k-points): 43 s on 16 vCPUs (AMD EPYC)."]}}